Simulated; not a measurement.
{"material": "P-3m1 CaMg₂As₂(0001) on C2/c LuNbO₄(010)", "family": "junctions of semiconductors and insulators", "design": {"substrate": "LuNbO4", "film": "CaMg2As2", "fit": 1}, "method": "One abrupt interface between two stoichiometric slabs in vacuum, at 0 K, with the film strained to the substrate. Indices are on the axes of each space group's standard setting. Each crystal was relaxed beforehand in r²SCAN+rVV10 in VASP. The learned potential PET-MAD ranked its faces and endings, and with D3 chose the arrangement, and but for magnetic metals and some other magnets set the film's thinning and inner displacements and each slab's far face, which DFT holds as they are. r²SCAN+rVV10 in our DFT code (PAW, 480 eV, dipole correction) relaxed up to 6 Å on each side of the interface, and the same atoms of each slab alone, for up to three pairs of endings. The values are those of the pair with the highest work of separation less the cost of its two cuts, which is the potential's less what the bare slabs gain in DFT. Band edges are those of the unstrained bulk crystals in HSE06, plus any spin–orbit shift from r²SCAN in VASP, lined up by the atoms' potentials in each slab's middle, and followed to the interface along any field there.", "check_against_measurements": {"summary": "The valence offsets were compared with published measurements on 103 pairs, whatever face was measured, and the conduction offsets on 40, many of them derived from measured gaps. They were 0.91 and 0.93 eV off (root mean square). Half of the valence offsets were within 0.38 eV, but 19 missed by over 1 eV, and the worst by 3.9 eV. Sorted afterwards, those with a face that is said to be made neutral by a partly filled plane, or with a warning of a field, did no better than predicting no change, and those with a gap of over 6 eV were about 1.2 eV off. The work and the dipole are unchecked. About a fifth of the library was added after this comparison: most of its magnets, ordered alloys and semimetals, every crystal of over 24 atoms, and those with Pr, Nd or a noble gas.", "properties": {"valence offset": {"bar": "missed, with a mean error in a change of 0.92 eV, against a bar of 0.35 and 1.76 for predicting no change", "least_change_taken_as_resolved": "0.95 eV"}, "conduction offset": {"bar": "missed, with a mean error in a change of 0.70 eV, against a bar of 0.35 and 1.42 for predicting no change", "least_change_taken_as_resolved": "0.95 eV"}}}, "known_limit": "Where our DFT code holds a lanthanide's 4f shell in the core, it uses pslibrary's PAW files with an added f projector. That projector was set by agreement with VASP, so a repeat in VASP isn't wholly independent.", "warnings": ["The 4f electrons of Lu are held in the core, as for a trivalent atom, by pslibrary's PAW files with an added f projector that was set by agreement with VASP.", "Nothing tests how far the two crystals would react in time, or whether this interface could be grown. Other faces, endings or oxygen contents can give very different values."], "caution": "Some of these results are doubtful; see the notes after them.", "substrate": {"formula": "LuNbO4", "space_group": "C2/c", "lattice_lengths_A": [6.954, 10.71, 5.019], "face": "(010)", "cells_in_the_ending": 1, "outer_planes_before_relaxing": "O₂, LuNb at 1.0 Å, O₂ at 1.9 Å, O₂ at 2.6 Å", "on_the_relaxed_bare_face": "each element's outermost atom lies at a depth of 0.0 Å for O, 1.0 Å for Lu and 1.0 Å for Nb", "hse06_gap_eV": 5.2, "r2scan_rvv10_gap_without_spin_orbit_coupling_eV": 4.1, "spin_orbit_coupling_included": true, "bare_ionisation_energy_eV": 8.67, "bare_electron_affinity_eV": 3.46}, "film": {"formula": "CaMg2As2", "space_group": "P-3m1", "lattice_lengths_A": [4.335, 4.335, 7.099], "face": "(0001)", "cells_in_the_ending": 1, "outer_planes_before_relaxing": "Mg, As at 0.8 Å, Ca at 2.6 Å", "on_the_relaxed_bare_face": "each element's outermost atom lies at a depth of 0.0 Å for Mg, 0.7 Å for As and 2.5 Å for Ca", "note": "The lattice lengths are the unstrained crystal's, and the bare levels the strained film's.", "hse06_gap_eV": 1.84, "r2scan_rvv10_gap_without_spin_orbit_coupling_eV": 1.64, "spin_orbit_coupling_included": true, "bare_ionisation_energy_eV": 3.63, "bare_electron_affinity_eV": 1.79}, "fit": "5 cells of CaMg₂As₂(0001) on 3 of LuNbO₄(010), with [1-100] along [102], in 77.6 Å² and 219 atoms; the film is strained by −0.4% and −4.3% in the plane and +1.5% along its normal", "values": {"valence_offset_eV": 4.75, "conduction_offset_eV": 1.39, "work_of_separation_J_per_m2": 0.66, "shortest_distance_across_A": 2.1, "interface_dipole_eV": -0.29, "alignment": "staggered (type II), with the lower conduction edge in LuNbO₄ and the higher valence edge in CaMg₂As₂"}, "standard_errors": {"valence_offset_eV": 0.2, "conduction_offset_eV": 0.2, "interface_dipole_eV": 0.2}, "definitions": {"valence_offset_eV": "The film's valence edge less the substrate's.", "conduction_offset_eV": "The film's conduction edge less the substrate's.", "work_of_separation_J_per_m2": "The energy to part the interface into two relaxed slabs, with the film still strained.", "shortest_distance_across_A": "The shortest distance between an atom of the substrate and one of the film.", "interface_dipole_eV": "How far joining raises the film's levels against the substrate's, from where a common vacuum level puts them.", "standard_errors": "Rough allowances for tied endings, a field in a slab, charge in r²SCAN's bands or a semimetal's gap on the k-mesh. They aren't statistical, and leave out the method's own error."}, "search": ["the learned potential PET-MAD, with D3's dispersion, relaxed 32 placings, and has a work of separation of 0.91 J/m² for this one", "LuNbO₄ ends, before relaxing and in one cell of its face, in O₂, LuNb at 1.0 Å, O₂ at 1.9 Å, O₂ at 2.6 Å", "CaMg₂As₂ ends, before relaxing and in one cell of its face, in Mg, As at 0.8 Å, Ca at 2.6 Å"], "other_endings": [], "bonding": "shortest distance across 2.10 Å (Mg–O, the film's atom first); contacts within 1.17 times their covalent radii and 0.7 Å of both atoms' shortest: Mg–O 5.2 per nm² at 2.10–2.11 Å, Mg–Lu 1.3 per nm² at 3.56 Å", "structure": {"cell_A": [[5.365, 5.151, 0.0], [-9.692, 5.151, 0.0], [0.0, 0.0, 56.0]], "symbols": "O O Lu Nb O O O O Nb Lu O O O O Lu Nb O O O O Nb Lu O O O O Lu Nb O O O O Nb Lu O O O O Lu Nb O O O O Nb Lu O O O O Lu Nb O O O O Nb Lu O O O O Lu Nb O O O O Nb Lu O O O O Lu Nb O O O O Nb Lu O O O O Lu Nb O O O O Nb Lu O O O O Lu Nb O O O O Nb Lu O O O O Lu Nb O O O O Nb Lu O O O O Lu Nb O O O O Nb Lu O O O O Lu Nb O O O O Nb Lu O O Mg As Ca As Mg Mg As Ca As Mg Mg As Ca As Mg Mg As Ca As Mg Mg As Ca As Mg Mg As Ca As Mg Mg As Ca As Mg Mg As Ca As Mg Mg As Ca As Mg Mg As Ca As Mg Mg As Ca As Mg Mg As Ca As Mg Mg As Ca As Mg Mg As Ca As Mg Mg As Ca As Mg", "substrate_atoms": 144, "positions_from_the_learned_potential_A": [[-4.54, 9.21, 6.83], [-1.94, 6.26, 6.82], [-3.25, 7.73, 7.82], [-0.91, 5.16, 7.85], [-7.15, 3.91, 8.69], [0.31, 6.4, 8.7], [-2.25, 6.46, 9.49], [-4.24, 9.0, 9.5], [-3.42, 5.15, 10.27], [-0.73, 7.73, 10.51], [0.39, 6.01, 11.39], [-7.23, 4.29, 11.39], [-2.03, 6.86, 12.23], [-4.8, 3.44, 12.23], [-0.91, 5.15, 13.14], [-3.25, 7.73, 13.34], [-4.39, 6.43, 14.17], [-2.1, 9.02, 14.17], [-4.95, 3.87, 14.86], [-1.88, 6.43, 14.86], [-0.74, 7.73, 15.69], [-3.42, 5.15, 15.89], [-1.95, 8.59, 16.8], [-4.54, 6.86, 16.8], [-4.37, 9.43, 17.59], [-2.12, 6.02, 17.59], [-3.25, 7.73, 18.5], [-0.91, 5.15, 18.69], [-7.07, 3.86, 19.53], [0.24, 6.44, 19.53], [-2.27, 6.44, 20.21], [-4.22, 9.01, 20.21], [-3.42, 5.15, 21.05], [-0.74, 7.73, 21.24], [0.39, 6.02, 22.16], [-7.23, 4.28, 22.16], [-2.02, 6.87, 23.02], [-4.81, 3.43, 23.01], [-5.94, 5.15, 23.82], [-3.22, 7.78, 24.09], [-4.45, 6.47, 24.87], [-2.04, 9.03, 24.95], [-4.87, 3.82, 25.68], [-1.96, 6.52, 25.7], [-0.73, 7.75, 26.5], [-3.41, 5.18, 26.45], [-1.72, 8.89, 27.6], [-4.6, 6.66, 27.5], [0.13, 4.06, 6.83], [-6.96, 6.26, 6.82], [1.42, 2.58, 7.82], [-5.93, 5.16, 7.85], [2.89, 3.91, 8.69], [-4.7, 6.4, 8.7], [-7.27, 6.46, 9.49], [0.43, 3.85, 9.5], [-8.44, 5.15, 10.27], [-5.75, 7.73, 10.51], [-4.63, 6.01, 11.39], [2.81, 4.29, 11.39], [-7.05, 6.86, 12.23], [-4.46, 8.59, 12.23], [-5.93, 5.15, 13.14], [1.43, 2.58, 13.34], [0.28, 1.28, 14.17], [2.57, 3.87, 14.17], [-4.61, 9.02, 14.86], [-6.9, 6.43, 14.86], [-5.75, 7.73, 15.69], [-8.44, 5.15, 15.89], [2.73, 3.44, 16.8], [0.13, 1.71, 16.8], [0.3, 4.28, 17.59], [-7.14, 6.02, 17.59], [1.43, 2.58, 18.5], [-5.93, 5.15, 18.69], [2.96, 3.86, 19.53], [-4.78, 6.44, 19.53], [-7.29, 6.44, 20.21], [0.45, 3.86, 20.21], [-8.44, 5.15, 21.05], [-5.75, 7.73, 21.24], [-4.63, 6.02, 22.16], [2.81, 4.28, 22.16], [-7.06, 6.87, 23.04], [-4.43, 8.61, 22.99], [4.11, 5.15, 23.84], [1.42, 2.58, 24.13], [0.2, 1.32, 24.95], [2.64, 3.85, 24.95], [-4.5, 9.0, 25.65], [-7.0, 6.45, 25.73], [-5.67, 7.66, 26.41], [-8.53, 5.21, 26.65], [3.08, 3.59, 27.59], [-0.13, 1.68, 27.59], [-4.89, 4.06, 6.83], [3.07, 6.26, 6.82], [-3.59, 2.58, 7.82], [4.11, 5.16, 7.85], [-2.13, 3.91, 8.69], [-0.03, 1.25, 8.7], [2.77, 6.46, 9.49], [-4.59, 3.85, 9.5], [1.6, 5.15, 10.27], [-1.08, 2.58, 10.51], [0.05, 0.86, 11.39], [-2.21, 4.29, 11.39], [-2.38, 1.71, 12.23], [0.22, 3.44, 12.23], [4.11, 5.15, 13.14], [-3.59, 2.58, 13.34], [0.63, 6.43, 14.17], [-2.44, 3.87, 14.17], [0.07, 3.87, 14.86], [-2.23, 1.28, 14.86], [-1.08, 2.58, 15.69], [1.6, 5.15, 15.89], [-2.29, 3.44, 16.8], [0.48, 6.86, 16.8], [-4.72, 4.28, 17.59], [2.9, 6.02, 17.59], [-3.59, 2.58, 18.5], [4.11, 5.15, 18.69], [-2.06, 3.86, 19.53], [-0.11, 1.29, 19.53], [2.75, 6.44, 20.21], [-4.57, 3.86, 20.21], [1.6, 5.15, 21.05], [-1.08, 2.58, 21.24], [0.04, 0.87, 22.16], [-2.21, 4.28, 22.16], [-2.39, 1.7, 23.03], [0.24, 3.44, 23.01], [-0.89, 5.15, 23.82], [-3.62, 2.54, 24.11], [0.55, 6.44, 24.95], [-2.39, 3.85, 24.88], [0.16, 3.87, 25.65], [-2.37, 1.34, 25.74], [-1.16, 2.68, 26.42], [1.64, 5.07, 26.65], [-2.1, 3.81, 27.51], [0.35, 6.68, 27.6], [-2.96, 2.78, 49.18], [-0.63, 2.09, 48.49], [2.94, 5.53, 46.64], [-2.94, 2.77, 44.86], [-0.61, 2.09, 44.01], [-2.95, 2.78, 42.12], [-0.63, 2.09, 41.27], [2.94, 5.52, 39.46], [-2.94, 2.78, 37.65], [-0.61, 2.09, 36.81], [-2.95, 2.78, 34.91], [-0.61, 2.08, 34.09], [2.96, 5.5, 32.19], [-2.89, 2.74, 30.62], [-0.54, 2.06, 29.6], [-5.76, 5.87, 49.18], [-3.43, 5.18, 48.49], [-5.23, 3.46, 46.64], [-5.74, 5.86, 44.86], [-3.41, 5.18, 44.01], [-5.76, 5.87, 42.12], [-3.43, 5.18, 41.27], [-5.23, 3.46, 39.46], [-5.74, 5.87, 37.65], [-3.41, 5.18, 36.81], [-5.76, 5.87, 34.91], [-3.42, 5.18, 34.11], [-5.23, 3.45, 32.34], [-5.78, 5.89, 30.59], [-3.43, 5.16, 30.04], [-1.68, 6.9, 49.18], [0.65, 6.21, 48.49], [-1.15, 4.5, 46.64], [-1.66, 6.9, 44.86], [0.67, 6.21, 44.01], [-1.67, 6.9, 42.12], [0.65, 6.21, 41.27], [-1.14, 4.49, 39.46], [-1.66, 6.9, 37.65], [0.67, 6.21, 36.81], [-1.67, 6.9, 34.91], [0.67, 6.2, 34.11], [-1.08, 4.47, 32.29], [-1.66, 6.88, 30.7], [0.58, 6.39, 29.65], [1.12, 3.81, 49.18], [-6.24, 8.27, 48.49], [-8.04, 6.56, 46.64], [1.14, 3.8, 44.86], [-6.22, 8.27, 44.01], [1.13, 3.81, 42.12], [-6.23, 8.27, 41.27], [-8.03, 6.55, 39.46], [1.15, 3.81, 37.65], [-6.22, 8.27, 36.81], [1.13, 3.81, 34.91], [-6.24, 8.28, 34.09], [-8.05, 6.57, 32.21], [1.12, 3.93, 30.35], [-6.25, 8.33, 29.59], [-4.48, 9.99, 49.18], [-7.52, 4.15, 48.49], [-3.95, 7.59, 46.64], [-4.46, 9.99, 44.86], [-7.5, 4.15, 44.01], [-4.48, 9.99, 42.12], [-7.51, 4.15, 41.27], [-3.95, 7.58, 39.46], [-4.46, 9.99, 37.65], [-7.5, 4.15, 36.81], [-4.48, 9.99, 34.91], [-7.52, 4.16, 34.11], [-3.98, 7.64, 32.27], [-4.34, 9.95, 30.35], [-7.34, 4.03, 29.65]], "relaxed_positions_A": [[-4.54, 9.21, 6.83], [-1.94, 6.26, 6.82], [-3.25, 7.73, 7.82], [-0.91, 5.16, 7.85], [-7.15, 3.91, 8.69], [0.31, 6.4, 8.7], [-2.25, 6.46, 9.49], [-4.24, 9.0, 9.5], [-3.42, 5.15, 10.27], [-0.73, 7.73, 10.51], [0.39, 6.01, 11.39], [-7.23, 4.29, 11.39], [-2.03, 6.86, 12.23], [-4.8, 3.44, 12.23], [-0.91, 5.15, 13.14], [-3.25, 7.73, 13.34], [-4.39, 6.43, 14.17], [-2.1, 9.02, 14.17], [-4.95, 3.87, 14.86], [-1.88, 6.43, 14.86], [-0.74, 7.73, 15.69], [-3.42, 5.15, 15.89], [-1.95, 8.59, 16.8], [-4.54, 6.86, 16.8], [-4.37, 9.43, 17.59], [-2.12, 6.02, 17.59], [-3.25, 7.73, 18.5], [-0.91, 5.15, 18.69], [-7.07, 3.86, 19.53], [0.24, 6.44, 19.53], [-2.27, 6.44, 20.21], [-4.22, 9.01, 20.21], [-3.42, 5.15, 21.05], [-0.74, 7.73, 21.24], [0.39, 6.02, 22.16], [-7.23, 4.28, 22.16], [-2.01, 6.86, 22.96], [-4.82, 3.44, 22.97], [-5.94, 5.16, 23.84], [-3.21, 7.77, 24.04], [-4.42, 6.46, 24.82], [-2.05, 9.04, 24.89], [-4.88, 3.84, 25.64], [-1.93, 6.5, 25.63], [-0.73, 7.75, 26.47], [-3.4, 5.19, 26.43], [-1.75, 8.87, 27.54], [-4.57, 6.7, 27.43], [0.13, 4.06, 6.83], [-6.96, 6.26, 6.82], [1.42, 2.58, 7.82], [-5.93, 5.16, 7.85], [2.89, 3.91, 8.69], [-4.7, 6.4, 8.7], [-7.27, 6.46, 9.49], [0.43, 3.85, 9.5], [-8.44, 5.15, 10.27], [-5.75, 7.73, 10.51], [-4.63, 6.01, 11.39], [2.81, 4.29, 11.39], [-7.05, 6.86, 12.23], [-4.46, 8.59, 12.23], [-5.93, 5.15, 13.14], [1.43, 2.58, 13.34], [0.28, 1.28, 14.17], [2.57, 3.87, 14.17], [-4.61, 9.02, 14.86], [-6.9, 6.43, 14.86], [-5.75, 7.73, 15.69], [-8.44, 5.15, 15.89], [2.73, 3.44, 16.8], [0.13, 1.71, 16.8], [0.3, 4.28, 17.59], [-7.14, 6.02, 17.59], [1.43, 2.58, 18.5], [-5.93, 5.15, 18.69], [2.96, 3.86, 19.53], [-4.78, 6.44, 19.53], [-7.29, 6.44, 20.21], [0.45, 3.86, 20.21], [-8.44, 5.15, 21.05], [-5.75, 7.73, 21.24], [-4.63, 6.02, 22.16], [2.81, 4.28, 22.16], [-7.04, 6.86, 22.98], [-4.46, 8.62, 22.95], [4.12, 5.15, 23.85], [1.43, 2.59, 24.08], [0.24, 1.31, 24.89], [2.62, 3.87, 24.89], [-4.51, 9.04, 25.6], [-6.97, 6.43, 25.67], [-5.66, 7.68, 26.38], [-8.51, 5.22, 26.59], [3.04, 3.6, 27.52], [-0.1, 1.67, 27.53], [-4.89, 4.06, 6.83], [3.07, 6.26, 6.82], [-3.59, 2.58, 7.82], [4.11, 5.16, 7.85], [-2.13, 3.91, 8.69], [-0.03, 1.25, 8.7], [2.77, 6.46, 9.49], [-4.59, 3.85, 9.5], [1.6, 5.15, 10.27], [-1.08, 2.58, 10.51], [0.05, 0.86, 11.39], [-2.21, 4.29, 11.39], [-2.38, 1.71, 12.23], [0.22, 3.44, 12.23], [4.11, 5.15, 13.14], [-3.59, 2.58, 13.34], [0.63, 6.43, 14.17], [-2.44, 3.87, 14.17], [0.07, 3.87, 14.86], [-2.23, 1.28, 14.86], [-1.08, 2.58, 15.69], [1.6, 5.15, 15.89], [-2.29, 3.44, 16.8], [0.48, 6.86, 16.8], [-4.72, 4.28, 17.59], [2.9, 6.02, 17.59], [-3.59, 2.58, 18.5], [4.11, 5.15, 18.69], [-2.06, 3.86, 19.53], [-0.11, 1.29, 19.53], [2.75, 6.44, 20.21], [-4.57, 3.86, 20.21], [1.6, 5.15, 21.05], [-1.08, 2.58, 21.24], [0.04, 0.87, 22.16], [-2.21, 4.28, 22.16], [-2.37, 1.7, 22.97], [0.22, 3.45, 22.96], [-0.88, 5.16, 23.83], [-3.61, 2.55, 24.06], [0.59, 6.44, 24.89], [-2.4, 3.88, 24.83], [0.16, 3.9, 25.6], [-2.33, 1.32, 25.68], [-1.14, 2.69, 26.39], [1.65, 5.08, 26.59], [-2.1, 3.81, 27.44], [0.35, 6.67, 27.54], [-3.0, 2.75, 49.18], [-0.67, 2.06, 48.5], [2.9, 5.49, 46.64], [-2.98, 2.74, 44.86], [-0.65, 2.06, 44.01], [-2.99, 2.75, 42.12], [-0.66, 2.06, 41.27], [2.91, 5.49, 39.46], [-2.97, 2.74, 37.65], [-0.65, 2.06, 36.81], [-2.99, 2.75, 34.91], [-0.65, 2.05, 34.06], [2.92, 5.48, 32.19], [-2.92, 2.7, 30.51], [-0.56, 2.04, 29.55], [-5.8, 5.84, 49.18], [-3.47, 5.15, 48.5], [-5.27, 3.43, 46.64], [-5.78, 5.83, 44.86], [-3.45, 5.15, 44.01], [-5.79, 5.84, 42.12], [-3.47, 5.15, 41.27], [-5.26, 3.43, 39.46], [-5.78, 5.83, 37.65], [-3.45, 5.15, 36.81], [-5.79, 5.84, 34.91], [-3.46, 5.15, 34.07], [-5.26, 3.42, 32.32], [-5.82, 5.86, 30.45], [-3.45, 5.13, 29.98], [-1.72, 6.87, 49.18], [0.61, 6.18, 48.5], [-1.18, 4.46, 46.64], [-1.7, 6.86, 44.86], [0.63, 6.18, 44.01], [-1.71, 6.87, 42.12], [0.62, 6.18, 41.27], [-1.18, 4.46, 39.46], [-1.69, 6.86, 37.65], [0.63, 6.18, 36.81], [-1.71, 6.87, 34.91], [0.63, 6.17, 34.08], [-1.11, 4.44, 32.28], [-1.7, 6.83, 30.62], [0.56, 6.36, 29.61], [1.09, 3.78, 49.18], [-6.27, 8.24, 48.5], [-8.07, 6.52, 46.64], [1.11, 3.77, 44.86], [-6.25, 8.24, 44.01], [1.09, 3.78, 42.12], [-6.27, 8.24, 41.27], [-8.07, 6.52, 39.46], [1.11, 3.77, 37.65], [-6.25, 8.24, 36.81], [1.09, 3.78, 34.91], [-6.28, 8.25, 34.05], [-8.07, 6.52, 32.2], [1.08, 3.91, 30.27], [-6.28, 8.31, 29.54], [-4.52, 9.96, 49.18], [-7.55, 4.12, 48.5], [-3.99, 7.55, 46.64], [-4.5, 9.95, 44.86], [-7.53, 4.12, 44.01], [-4.51, 9.96, 42.12], [-7.55, 4.12, 41.27], [-3.98, 7.55, 39.46], [-4.5, 9.95, 37.65], [-7.53, 4.12, 36.81], [-4.51, 9.96, 34.91], [-7.55, 4.13, 34.08], [-4.0, 7.6, 32.26], [-4.38, 9.91, 30.25], [-7.38, 3.99, 29.6]], "largest_force_eV_per_A": 0.039}, "notes_on_the_results": {"warnings": ["In r²SCAN's narrower gaps the two crystals' bands overlap, so charge that passes between them may make the offsets too small."]}, "run_times": ["structure search with the learned potential PET-MAD and D3 (219 atoms): 242 s on 16 vCPUs (Intel Xeon).", "r²SCAN+rVV10 potentials and edges of a bulk crystal in our DFT code (12 atoms): 8 s on 16 vCPUs (AMD EPYC).", "HSE06 band edges of a bulk crystal in our DFT code (12 atoms): 42 s on 16 vCPUs (AMD EPYC).", "r²SCAN+rVV10 potentials and edges of a bulk crystal in our DFT code (5 atoms): 8 s on 16 vCPUs (AMD EPYC).", "HSE06 band edges of a bulk crystal in our DFT code (5 atoms): 8 s on 16 vCPUs (AMD EPYC).", "r²SCAN+rVV10 relaxation of a slab in our DFT code, 2 runs (144 to 219 atoms): 354 to 7,530 s each on 16 vCPUs (AMD EPYC).", "r²SCAN+rVV10 single point of a slab in our DFT code, 2 runs (144 to 219 atoms): 237 to 2,892 s each on 16 vCPUs (AMD EPYC).", "r²SCAN+rVV10 relaxation of a slab in our DFT code (75 atoms): 78 s on 16 vCPUs (Intel Xeon).", "r²SCAN+rVV10 single point of a slab in our DFT code (75 atoms): 48 s on 16 vCPUs (AMD EPYC)."]}